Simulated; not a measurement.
{"series": "The (0001) films of Pt2Al3 (space group P-3m1) with both faces ending in Al that, as cut, lies 0.97 Å above the next layer, of Pt", "what_changes": "the thickness", "about": "These values are gathered from the members' own records, and the series may have further members that aren't given here. A pair of members is compared in the methods that have both. The methods disagree on it if two put it in opposite orders, each by more than any stated margin, and it's otherwise too close to tell if one is within that margin. Signs are counted likewise. A percentage is null where the mean size is within the margin. Agreement between methods doesn't show that they're right.", "quantities": [{"quantity": "the ballistic conductance per area along [11-20], in 1/(fΩ m²)", "methods_and_checks": ["Plane-wave DFT in VASP, for perfect, free-standing cuts through the crystal, relaxed in r²SCAN in their shortest repeat, and scaled to each other method's lattice. PBEsol+SOC has spin–orbit coupling. Sizes are nominal. The ballistic conductance counts the open channels at 300 K, and isn't a resistivity. It hasn't been checked against measurements."], "members": [{"member": "0.52 nm, of Al3Pt2", "r²SCAN": 0.637, "PBEsol": 0.644, "RPBE": 0.646, "PBEsol+SOC": 0.637}, {"member": "1.04 nm, of Al6Pt4", "r²SCAN": 0.466, "PBEsol": 0.462, "RPBE": 0.449, "PBEsol+SOC": 0.456}, {"member": "2.08 nm, of Al12Pt8", "r²SCAN": 0.473, "PBEsol": 0.474, "RPBE": 0.461, "PBEsol+SOC": 0.468}, {"member": "3.11 nm, of Al18Pt12", "r²SCAN": 0.48, "PBEsol": 0.486, "RPBE": 0.475, "PBEsol+SOC": 0.474}], "agreement": {"margin": 0.01, "all methods": {"on_each_member's_sign": {"agree": 4, "disagree": 0}, "on_each_pair's_order": {"agree": 4, "disagree": 0, "too_close_to_tell": 2}}, "PBEsol against r²SCAN": {"on_each_member's_sign": {"agree": 4, "disagree": 0}, "on_each_pair's_order": {"agree": 4, "disagree": 0, "too_close_to_tell": 2}, "mean_difference": 0.0025, "mean_absolute_difference_as_percent_of_the_mean_size": 0.9, "mean_absolute_difference_in_changes_between_members_as_percent_of_their_mean_size": 7.3}, "RPBE against r²SCAN": {"on_each_member's_sign": {"agree": 4, "disagree": 0}, "on_each_pair's_order": {"agree": 4, "disagree": 0, "too_close_to_tell": 2}, "mean_difference": -0.00625, "mean_absolute_difference_as_percent_of_the_mean_size": 2.1, "mean_absolute_difference_in_changes_between_members_as_percent_of_their_mean_size": 16.3}, "PBEsol+SOC against r²SCAN": {"on_each_member's_sign": {"agree": 4, "disagree": 0}, "on_each_pair's_order": {"agree": 4, "disagree": 0, "too_close_to_tell": 2}, "mean_difference": -0.00525, "mean_absolute_difference_as_percent_of_the_mean_size": 1.0, "mean_absolute_difference_in_changes_between_members_as_percent_of_their_mean_size": 6.0}}}, {"quantity": "the ballistic conductance per area along [1-100], in 1/(fΩ m²)", "methods_and_checks": ["Plane-wave DFT in VASP, for perfect, free-standing cuts through the crystal, relaxed in r²SCAN in their shortest repeat, and scaled to each other method's lattice. PBEsol+SOC has spin–orbit coupling. Sizes are nominal. The ballistic conductance counts the open channels at 300 K, and isn't a resistivity. It hasn't been checked against measurements."], "members": [{"member": "0.52 nm, of Al3Pt2", "r²SCAN": 0.637, "PBEsol": 0.647, "RPBE": 0.648, "PBEsol+SOC": 0.639}, {"member": "1.04 nm, of Al6Pt4", "r²SCAN": 0.456, "PBEsol": 0.451, "RPBE": 0.439, "PBEsol+SOC": 0.443}, {"member": "2.08 nm, of Al12Pt8", "r²SCAN": 0.464, "PBEsol": 0.465, "RPBE": 0.453, "PBEsol+SOC": 0.457}, {"member": "3.11 nm, of Al18Pt12", "r²SCAN": 0.476, "PBEsol": 0.481, "RPBE": 0.469, "PBEsol+SOC": 0.467}], "agreement": {"margin": 0.01, "all methods": {"on_each_member's_sign": {"agree": 4, "disagree": 0}, "on_each_pair's_order": {"agree": 4, "disagree": 0, "too_close_to_tell": 2}}, "PBEsol against r²SCAN": {"on_each_member's_sign": {"agree": 4, "disagree": 0}, "on_each_pair's_order": {"agree": 5, "disagree": 0, "too_close_to_tell": 1}, "mean_difference": 0.00275, "mean_absolute_difference_as_percent_of_the_mean_size": 1.0, "mean_absolute_difference_in_changes_between_members_as_percent_of_their_mean_size": 8.8}, "RPBE against r²SCAN": {"on_each_member's_sign": {"agree": 4, "disagree": 0}, "on_each_pair's_order": {"agree": 5, "disagree": 0, "too_close_to_tell": 1}, "mean_difference": -0.006, "mean_absolute_difference_as_percent_of_the_mean_size": 2.3, "mean_absolute_difference_in_changes_between_members_as_percent_of_their_mean_size": 15.9}, "PBEsol+SOC against r²SCAN": {"on_each_member's_sign": {"agree": 4, "disagree": 0}, "on_each_pair's_order": {"agree": 4, "disagree": 0, "too_close_to_tell": 2}, "mean_difference": -0.00675, "mean_absolute_difference_as_percent_of_the_mean_size": 1.5, "mean_absolute_difference_in_changes_between_members_as_percent_of_their_mean_size": 8.5}}}, {"quantity": "the excess energy over the bulk and any surplus element, for the nominal surface, as a mean of both faces, in J/m²", "methods_and_checks": ["Plane-wave DFT in VASP, for perfect, free-standing cuts through the crystal, relaxed in r²SCAN in their shortest repeat, and scaled to each other method's lattice. PBEsol+SOC has spin–orbit coupling. Sizes are nominal. The ballistic conductance counts the open channels at 300 K, and isn't a resistivity. It hasn't been checked against measurements."], "members": [{"member": "0.52 nm, of Al3Pt2", "r²SCAN": 1.57, "PBEsol": 1.56, "RPBE": 1.28}, {"member": "1.04 nm, of Al6Pt4", "r²SCAN": 1.61, "PBEsol": 1.61, "RPBE": 1.33}, {"member": "2.08 nm, of Al12Pt8", "r²SCAN": 1.62, "PBEsol": 1.61, "RPBE": 1.33}, {"member": "3.11 nm, of Al18Pt12", "r²SCAN": 1.62, "PBEsol": 1.61, "RPBE": 1.33}], "agreement": {"margin": 0.03, "all methods": {"on_each_member's_sign": {"agree": 4, "disagree": 0}, "on_each_pair's_order": {"agree": 3, "disagree": 0, "too_close_to_tell": 3}}, "PBEsol against r²SCAN": {"on_each_member's_sign": {"agree": 4, "disagree": 0}, "on_each_pair's_order": {"agree": 3, "disagree": 0, "too_close_to_tell": 3}, "mean_difference": -0.0075, "mean_absolute_difference_as_percent_of_the_mean_size": 0.5, "mean_absolute_difference_in_changes_between_members_as_percent_of_their_mean_size": null}, "RPBE against r²SCAN": {"on_each_member's_sign": {"agree": 4, "disagree": 0}, "on_each_pair's_order": {"agree": 3, "disagree": 0, "too_close_to_tell": 3}, "mean_difference": -0.288, "mean_absolute_difference_as_percent_of_the_mean_size": 17.9, "mean_absolute_difference_in_changes_between_members_as_percent_of_their_mean_size": null}}}]}